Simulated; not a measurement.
{"title": "Diffusion of Sb through Ta₄N₅, as an interstitial", "series": ["Guests in Ta₄N₅, between the sites", "Sb in conducting nitrides, between the sites"], "method": "Plane-wave PAW DFT in our DFT code, in a neutral periodic cell of the ideal crystal, of fixed size, at 0 K, with no zero-point energy or spin–orbit coupling. The learned potentials PET-MAD-S 1.6 and PET-OMat-S 1.0 proposed starting structures, and give none of the values. r²SCAN relaxed them with quicker settings: a 2×2×2 k-mesh, a smearing of 0.2 eV, coarser grids, larger cores for a host's late metals, and plane waves that fade out around 390 eV. r²SCAN's energies are single points at those structures, on a 5×5×5 mesh (interpolated from a coarser one) with that cutoff at 510 eV and a search for lower electronic and magnetic states, and are extrapolated from a smearing of 0.1 eV to none. PBEsol, RPBE and optB86b-vdW gave single points on the coarse mesh, with spin only where r²SCAN has moments and with those structures stretched to each one's own lattice, and take r²SCAN's correction for the mesh. Tantalum has 13 valence electrons.", "search": "As the barrier was high, each potential led a search of its own. In the one that is kept, the potential found 46 forms and tried 262 paths between them. Over both, r²SCAN made 49 relaxations, screened the saddles that could matter by single points, and made 41 climbing-image elastic bands, from bent starts. No saddle's vibrations were calculated. The search lets the guest push out a host atom that stays near, but adds no other defect to the ideal crystal. This is diffusion through the perfect lattice, while in a real film grain boundaries are often much faster.", "definitions": "The migration barrier is the highest saddle of the lowest path found on which the guest can travel without end, over the defect's lowest form. The highest saddle over the guest's own element is the solution energy plus the barrier. The guest comes from rhombohedral Sb. A relaxation volume is by how much the defect would swell the crystal at a fixed shape (which the bulk modulus also assumes), and directions are on the conventional cell's three axes.", "known_errors": "Interstitials' barriers in compounds haven't been checked against measurements. In tests, a final mesh 1.6 times as dense moved 9 barriers by 0.01 eV on average (0.4% of their size, and 0.03 eV at most), and 21 vacancies' formation energies by 0.03 eV on average (1.4% of their size, and 0.13 eV at most). Cells of twice the size moved 14 barriers by 0.09 eV on average (3.0% of their size, and 0.39 eV at most), and 12 vacancies' formation energies by 0.07 eV on average (2.3% of their size, and 0.29 eV at most). VASP in our DFT code's place moved 7 barriers by 0.01 eV on average (0.3% of their size, and 0.02 eV at most), and 4 vacancies' formation energies by 0.01 eV on average (0.3% of their size, and 0.02 eV at most). The search can miss a lower path or form. Of 53 routes that a test searched again, twice as hard and with other potentials, 4 ended with a saddle or a resting form over 0.1 eV lower, and 2 with one that much higher, by up to 23% of the barrier. ", "doubts": ["Some of these results are doubtful; see the notes after them."], "host": {"name": "Ta₄N₅", "structure": "rock salt with ordered vacancies on a fifth of the metal sites", "space_group": "I4/m (87)", "r²SCAN lattice constants, Å": [6.864, 6.864, 4.267], "r²SCAN bulk modulus, GPa": 311, "supercell": "135 sites, at least 12.6 Å from their images", "formation energy, eV per atom": {"r²SCAN": -1.26, "PBEsol": -1.26, "RPBE": -0.89, "optB86b-vdW": -1.26}, "r²SCAN mean Bader charges, e": {"Ta": 2.19, "N": -1.75}, "r²SCAN chemical potentials, in eV from the pure elements'": {"Ta-rich": {"Ta": 0.0, "N": -2.27}, "N-rich (where Ta vacancies cost nothing)": {"Ta": -1.96, "N": -0.7}}}, "values": {"highest saddle over the guest's own element, eV": {"r²SCAN": 11.39, "PBEsol": 10.99, "RPBE": 10.97, "optB86b-vdW": 10.94}, "directions": "That barrier is for travel along [0 0 1] or any equivalent.", "migration barrier in all three dimensions (an upper bound), eV": {"r²SCAN": 4.34, "PBEsol": 4.9, "RPBE": 4.18, "optB86b-vdW": 4.62}, "with the guest never resting on a host atom's site": {"lowest such form over the lowest of all, eV": {"r²SCAN": 0.79, "PBEsol": 0.8, "RPBE": 0.82, "optB86b-vdW": 0.82}, "migration barrier from that form, eV": {"r²SCAN": 3.74, "PBEsol": 4.21, "RPBE": 3.53, "optB86b-vdW": 3.96}}, "agreement": "r²SCAN, PBEsol, RPBE and optB86b-vdW put the migration barrier from 3.86 to 4.39 eV, a spread of 13% of r²SCAN's value."}, "the lowest form, in r²SCAN": {"form": "The guest is on a site of Ta, 0.14 Å from its centre. An atom of Ta (3.3 Å from the guest) lies off the sites, 2.17 Å from an atom of N.", "guest's nearest atoms' distances, Å": {"N": [2.04, 2.14, 2.16, 2.17, 2.31, 2.32]}, "guest's Bader charge, e": 2.05, "guest's Bader volume, Å³": 11.4, "guest's moment, μB": 0.0, "relaxation volume, Å³": 13.4, "atoms around the guest (x y z from it, Å)": "N -0.59 -1.95 0.01; N -1.93 0.90 0.00; N 0.05 0.31 -2.14; N 0.06 0.31 2.14; N 2.25 -0.52 0.01; N 0.78 2.19 0.00; Ta -2.60 -1.29 0.01; Ta 1.36 -2.73 0.02; Ta 2.13 -0.39 2.24; Ta 2.13 -0.42 -2.25; Ta -2.11 0.83 -2.20; Ta -2.11 0.84 2.22; Ta 2.88 1.58 0.13; Ta 0.91 2.30 2.18; Ta -1.33 3.02 0.04; Ta 0.85 2.32 -2.20"}, "the highest saddle, in r²SCAN": {"on a hop in which": "an atom of Ta moves 2.7 Å", "guest's nearest atoms' distances, Å": {"N": [2.15, 2.15, 2.21, 2.21, 2.22, 2.26]}, "guest's Bader charge, e": 1.99, "guest's Bader volume, Å³": 11.7, "guest's moment, μB": 0.0, "relaxation volume, Å³": 20.4, "atoms around the guest (x y z from it, Å)": "N 0.73 2.02 -0.06; N 0.07 -0.18 2.14; N 2.07 -0.76 -0.01; N -2.11 0.65 0.12; N -0.68 -2.12 -0.01; N 0.18 -0.02 -2.25; Ta -2.06 0.46 2.23; Ta 2.76 1.35 0.08; Ta -1.28 2.80 0.04; Ta -2.77 -1.46 0.19; Ta 0.74 2.02 -2.29; Ta -0.77 -2.18 2.18; Ta 1.46 -2.87 -0.12; Ta 2.28 -0.73 2.16; Ta 2.33 -0.78 -2.18; Ta -1.28 -1.27 -2.76"}, "path": {"about": "Energies here are r²SCAN's with the quicker settings, over form A, which is the lowest with the final ones. These hops can be repeated without end, and each round advances the guest by 2.13 Å along [0 0 1] on average.", "forms": {"A": {"energy, eV": 0.0, "form": "The guest is on a site of Ta, 0.14 Å from its centre. An atom of Ta (3.3 Å from the guest) lies off the sites, 2.17 Å from an atom of N."}, "B": {"energy, eV": 0.64, "form": "The guest is on a site of Ta, 0.15 Å from its centre. Empty or shared site: Ta (2.8 Å from the guest). An atom of Ta (3.1 Å from the guest) lies off the sites, 2.15 Å from an atom of N. An atom of Ta (3.1 Å from the guest) lies off the sites, 2.15 Å from an atom of N."}, "C": {"energy, eV": 1.0, "form": "The guest is on a site of Ta, 0.43 Å from its centre. Empty or shared sites: Ta (2.6 Å from the guest), Ta (2.8 Å from the guest). An atom of Ta (2.9 Å from the guest) lies off the sites, 2.04 Å from an atom of N. An atom of Ta (3.1 Å from the guest) lies off the sites, 2.07 Å from an atom of N. An atom of Ta (4.0 Å from the guest) lies off the sites, 1.97 Å from an atom of N."}, "D": {"energy, eV": 1.38, "form": "The guest is on a site of Ta, 0.36 Å from its centre. Empty or shared sites: Ta (2.7 Å from the guest), Ta (2.8 Å from the guest). An atom of Ta (3.0 Å from the guest) lies off the sites, 2.01 Å from an atom of N. An atom of Ta (3.1 Å from the guest) lies off the sites, 2.1 Å from an atom of N. An atom of Ta (4.7 Å from the guest) lies off the sites, 1.97 Å from an atom of N."}, "E": {"energy, eV": 1.02, "form": "The guest is on a site of Ta, 0.1 Å from its centre. Empty or shared site: Ta (2.9 Å from the guest). An atom of Ta (3.1 Å from the guest) lies off the sites, 2.16 Å from an atom of N. An atom of Ta (3.2 Å from the guest) lies off the sites, 2.15 Å from an atom of N."}}, "hops": [{"from": "B", "to": "C", "in which": "an atom of Ta moves 2.78 Å", "top, eV": 3.54}, {"from": "C", "to": "D", "in which": "the guest moves 2.43 Å", "top, eV": 2.47}, {"from": "D", "to": "E", "in which": "an atom of Ta moves 2.7 Å", "top, eV": 3.8}, {"from": "E", "to": "E", "in which": "the guest moves 2.87 Å", "top, eV": 3.43}, {"from": "E", "to": "D", "in which": "an atom of Ta moves 2.7 Å", "top, eV": 3.8}, {"from": "D", "to": "C", "in which": "the guest moves 2.43 Å", "top, eV": 2.47}, {"from": "C", "to": "B", "in which": "an atom of Ta moves 2.78 Å", "top, eV": 3.54}]}, "notes_on_the_results": {"doubts": ["With the quicker settings r²SCAN also found a structure 0.19 eV under the lowest interstitial, in which the defect has come apart or disordered the host. It isn't counted."]}, "run_times": ["r²SCAN relaxation of the perfect supercell, in our DFT code (135 atoms): 188 s on 16 vCPUs (AMD EPYC).", "r²SCAN single points at the full cutoff, on the fine mesh with a search for lower electronic states, and on the coarse mesh, in our DFT code (135 atoms): 647 s on 16 vCPUs (AMD EPYC).", "single points in PBEsol, RPBE, optB86b-vdW, in our DFT code (135 atoms): 196 s on 8 vCPUs (AMD EPYC).", "relaxations of a reference crystal or molecule in each functional, in our DFT code, 8 runs (1 to 9 atoms): 5 to 170 s each on 8 vCPUs (AMD EPYC).", "a search for forms and paths with the learned potential PET-MAD-S 1.6, which only proposes structures, 2 runs (136 atoms): 3,157 to 4,680 s each on 8 vCPUs (AMD EPYC).", "a stretch of the search for the lowest path, which is many r²SCAN relaxations and elastic bands, in our DFT code, 2 runs (136 atoms): 509 to 868 s each on one H100.", "a search for forms and paths with the learned potential PET-OMat-S 1.0, which only proposes structures (136 atoms): 4,383 s on 8 vCPUs (AMD EPYC).", "r²SCAN single points at the full cutoff, on the fine mesh with a search for lower electronic states, and on the coarse mesh, in our DFT code, 10 runs (136 atoms): 34 to 49 s each on one H100.", "single points in PBEsol, RPBE, optB86b-vdW, in our DFT code (136 atoms): 60 s on one H100."]}